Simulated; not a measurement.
{"formula": "NiSc3I3", "space_group": "P2_1/m", "property": "plasma frequency and Fermi velocity", "method": {"name": "r²SCAN+rVV10", "program": "The DFT code and BoltzTraP2 26.3.1", "known_error": "In our tests on 28 metals, its plasma frequencies missed the measured ones by 13% in the median and were mostly too high, most of all in the magnets Fe and FeSn, at 1.7 and 2.6 times the measured."}, "notes": ["BoltzTraP2 interpolated the bands from 400 irreducible k-points. The sums over the Fermi surface are at 300 K, without spin–orbit coupling. The plasma frequency is Drude's, unscreened. All electrons are taken to have one mean free path λ, which isn't calculated. Correlations that make electrons heavier are left out."], "caution": "The crystal's structure or ground state is in some doubt; see the notes after the results.", "structure": {"cell": {"a": 8.558, "b": 3.938, "c": 11.515, "beta": 86.61}, "sites": [["Ni", "2e", 0.0473, 0.25, 0.4171], ["Sc", "2e", 0.0891, 0.25, 0.1992], ["Sc", "2e", 0.1387, 0.25, 0.6262], ["Sc", "2e", 0.761, 0.25, 0.5926], ["I", "2e", 0.1419, 0.25, 0.8864], ["I", "2e", 0.5901, 0.25, 0.3688], ["I", "2e", 0.6583, 0.25, 0.8516]], "relaxed_in": "r²SCAN+rVV10", "starting_structure": "a guess, made by putting other elements into another crystal's structure, and relaxing or resizing it with learned potentials"}, "values": {"plasma_frequency_eV": 0.63, "rms_fermi_velocity_1e5_m_per_s": 1.26, "resistivity_times_mean_free_path_1e-16_ohm_m2": 177, "lowest_plasma_frequency_eV": 0.37, "highest_plasma_frequency_eV": 0.88, "resistivity_times_mean_free_path_along_best_axis_1e-16_ohm_m2": 106, "resistivity_times_mean_free_path_along_worst_axis_1e-16_ohm_m2": 395}, "ground_state": {"method": "r²SCAN+rVV10", "program": "dft", "energy_above_hull_meV_per_atom": 21, "magnetic_order": "none"}, "notes_on_the_results": {"notes": ["The plasma frequency is 0.88 eV along b, 0.52 at 2° from a and 0.37 at 2° from the normal to the ab plane, with a root mean square of 0.63. On their own k-mesh, these sums have 0.26 states per eV and atom at the Fermi level.", "The resistivity times λ is 106 × 10⁻¹⁶ Ω m² along b, 201 at 2° from a and 395 at 2° from the normal to the ab plane, with a harmonic mean of 177.", "The remaining notes are on the crystal's structure and ground state.", "The crystal's relaxation moved far from the starting structure.", "The crystal's strongest bonds, judged by their lengths, formed chains before its relaxation, and now form a three-dimensional network."]}, "run_times": {"this_property": ["r²SCAN+rVV10 single point with band energies, 5 runs (14 atoms, 120 k-points): from 17 s (bands at 156 k-points) to 65 s (bands at 400 k-points) on 16 vCPUs, summing to 3.1 min.", "BoltzTraP2, band interpolation and Boltzmann transport, 3 runs (14 atoms, 6 bands): from 2 s (59 irreducible k-points) to 3 s (400 irreducible k-points) on 4 vCPUs (Intel Xeon), summing to 8 s.", "Together these used 51 vCPU-minutes."]}}